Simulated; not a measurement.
{"material": "amorphous Si₃₆Ta₂₉Al₂₇Ti₈ oxide", "family": "silicate, aluminate and oxynitride glasses", "design": {"Al": 27, "Mg": 0, "Sr": 0, "La": 0, "Y": 0, "Sc": 0, "Ta": 29, "Ti": 8, "nitrogen": 0}, "nominal_atomic_percent": {"Si": 11.96, "Ta": 9.63, "Al": 8.97, "Ti": 2.66, "O": 66.78}, "method": "One small cell of this glass, which a learned potential quenched from the melt. r²SCAN in the DFT code relaxed the atoms without spin, in a cell whose volume the potential had set, and HSE06 was run on the result. A gap lies between a cell's highest filled and lowest empty levels at Γ, so tail and defect states count. The formation energy is from the elements' crystals and O₂ and N₂ molecules, with no correction. The quench is many orders of magnitude faster than any real melt's, and the glass has no hydrogen or pores, so a deposited film may be denser or lighter. This composition may crystallise or unmix when it is really melted.", "check_against_measurements": "None of these values has been checked against measurements.", "atoms_in_the_cell": {"Al": 8, "O": 54, "Si": 9, "Ta": 8, "Ti": 2}, "shows_crystalline_order": false, "formation_energy_ev_per_atom": -2.978, "r2scan_gap_ev": 3.346, "hse06_gap_ev": 4.567, "relaxation": {"converged": true, "steps": 14, "energy_change_ev": -0.288, "largest_force_left_ev_per_angstrom": 0.029}, "structure_from_the_learned_potential": {"cubic_cell_side_angstrom": 10.629, "positions_angstrom": {"Al": [[5.176, 2.3, 6.743], [1.438, 9.404, 7.406], [9.528, 10.539, 8.791], [6.531, 9.299, 1.166], [7.101, 8.452, 4.034], [4.684, 7.376, 1.104], [5.868, 5.088, 3.284], [8.072, 2.929, 4.833]], "O": [[6.889, 6.726, 3.667], [7.196, 10.49, 0.197], [4.832, 5.079, 4.721], [4.702, 9.185, 1.477], [5.658, 3.454, 2.584], [8.067, 3.697, 8.131], [2.629, 2.519, 4.009], [7.548, 4.407, 4.037], [1.252, 4.55, 4.984], [2.741, 9.798, 6.221], [2.473, 10.434, 0.603], [8.781, 1.303, 6.904], [4.337, 3.513, 0.318], [0.912, 8.389, 1.004], [6.345, 7.618, 0.524], [0.381, 2.177, 2.682], [1.867, 9.039, 9.052], [10.022, 10.399, 2.524], [2.855, 5.864, 7.192], [4.327, 1.062, 5.776], [7.373, 5.658, 9.76], [8.831, 9.102, 8.076], [8.3, 8.504, 5.299], [0.311, 0.166, 7.702], [9.667, 3.346, 5.675], [8.534, 6.306, 7.604], [1.359, 2.544, 7.238], [6.088, 1.801, 8.156], [0.425, 8.177, 6.663], [10.423, 10.151, 10.321], [6.101, 5.391, 7.499], [2.214, 4.436, 9.651], [4.584, 7.514, 6.173], [4.613, 1.173, 1.526], [0.363, 4.956, 7.384], [8.96, 1.686, 1.128], [0.805, 0.777, 5.131], [3.506, 6.773, 10.608], [7.647, 9.089, 2.469], [6.619, 2.419, 0.302], [9.608, 6.012, 5.288], [3.967, 3.614, 7.051], [9.729, 7.464, 2.937], [5.759, 9.413, 4.601], [2.079, 4.598, 1.952], [8.602, 1.673, 3.774], [8.826, 7.784, 0.219], [8.456, 1.348, 9.216], [4.72, 5.892, 2.019], [3.078, 10.449, 3.207], [8.013, 5.683, 1.581], [10.159, 4.628, 3.011], [5.616, 9.656, 7.683], [6.828, 2.655, 6.05]], "Si": [[10.514, 4.766, 5.842], [7.602, 2.167, 7.71], [7.545, 5.209, 8.235], [9.615, 1.364, 2.577], [1.328, 9.506, 10.48], [3.672, 10.512, 1.681], [7.778, 1.342, 0.1], [7.679, 6.635, 0.344], [5.342, 2.636, 1.268]], "Ta": [[2.113, 4.221, 7.801], [4.739, 9.423, 6.197], [9.764, 8.77, 1.622], [8.787, 5.805, 3.379], [4.58, 5.645, 6.425], [3.24, 4.999, 0.584], [9.227, 7.858, 6.757], [2.671, 0.85, 4.735]], "Ti": [[10.577, 1.604, 6.498], [1.189, 3.692, 3.301]]}}, "structure_relaxed_by_dft": {"cubic_cell_side_angstrom": 10.629, "positions_angstrom": {"Al": [[5.239, 2.313, 6.768], [1.483, 9.401, 7.396], [9.512, 0.073, 8.677], [6.484, 9.279, 1.214], [7.12, 8.426, 4.046], [4.607, 7.355, 1.077], [5.795, 5.095, 3.282], [8.082, 2.866, 4.835]], "O": [[6.861, 6.691, 3.715], [7.032, 10.515, 0.238], [4.769, 5.172, 4.725], [4.64, 9.159, 1.517], [5.508, 3.428, 2.695], [8.163, 3.735, 8.165], [2.635, 2.544, 3.976], [7.516, 4.326, 4.012], [1.218, 4.537, 4.885], [2.781, 9.853, 6.265], [2.426, 10.436, 0.631], [8.881, 1.285, 7.115], [4.336, 3.536, 0.362], [0.846, 8.411, 0.909], [6.278, 7.61, 0.543], [0.378, 2.125, 2.674], [1.915, 9.075, 9.051], [10.058, 10.31, 2.565], [2.855, 5.876, 7.112], [4.375, 1.103, 5.755], [7.272, 5.674, 9.765], [8.847, 9.191, 8.049], [8.325, 8.473, 5.307], [0.394, 0.193, 7.657], [9.685, 3.293, 5.664], [8.635, 6.341, 7.706], [1.543, 2.5, 7.008], [6.091, 1.935, 8.247], [0.432, 8.182, 6.68], [10.428, 10.267, 10.206], [6.215, 5.364, 7.409], [2.268, 4.377, 9.544], [4.72, 7.573, 6.347], [4.57, 1.168, 1.537], [0.42, 4.88, 7.306], [8.913, 1.569, 1.218], [0.815, 0.747, 5.072], [3.437, 6.753, 10.589], [7.654, 9.043, 2.463], [6.63, 2.472, 0.475], [9.56, 5.949, 5.259], [4.047, 3.664, 7.05], [9.751, 7.38, 2.915], [5.747, 9.387, 4.525], [1.974, 4.63, 1.872], [8.638, 1.571, 3.846], [8.773, 7.78, 0.231], [8.378, 1.405, 9.325], [4.649, 5.856, 1.978], [3.079, 10.464, 3.246], [7.938, 5.685, 1.598], [10.081, 4.532, 2.989], [5.806, 9.883, 7.477], [6.919, 2.584, 6.117]], "Si": [[10.504, 4.73, 5.78], [7.638, 2.199, 7.816], [7.598, 5.237, 8.248], [9.63, 1.26, 2.626], [1.271, 9.569, 10.428], [3.624, 10.507, 1.698], [7.709, 1.33, 0.192], [7.626, 6.641, 0.351], [5.29, 2.639, 1.346]], "Ta": [[2.182, 4.212, 7.688], [4.786, 9.497, 6.137], [9.745, 8.688, 1.653], [8.73, 5.718, 3.392], [4.638, 5.709, 6.438], [3.187, 4.977, 0.543], [9.237, 7.907, 6.804], [2.7, 0.916, 4.748]], "Ti": [[0.044, 1.591, 6.458], [1.142, 3.675, 3.227]]}}, "run_times": ["a learned potential's quench at 7 K/ps in LAMMPS, 4 melts to a run, 4 runs (397 to 400 atoms): 3,575 to 4,435 s each on 4 vCPUs (AMD EPYC).", "a learned potential's quench of 6 small cells in LAMMPS (78 atoms): 189 s on 4 vCPUs (AMD EPYC).", "r²SCAN relaxation, 6 runs (78 to 81 atoms): 28 to 160 s each on 16 vCPUs (AMD EPYC, Intel Xeon).", "r²SCAN single point, 6 runs (78 to 81 atoms): 9 to 13 s each on 16 vCPUs (AMD EPYC, Intel Xeon).", "HSE06 single point, 6 runs (78 to 81 atoms): 19 to 38 s each on 16 vCPUs (AMD EPYC, Intel Xeon)."]}